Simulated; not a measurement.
{"formula": "Pb2CmSbO6", "space_group": "C2/c", "property": "orbital make-up of the electronic states", "method": {"name": "r²SCAN, with Löwdin's projections of the states", "program": "our DFT code", "known_error": "In our tests on 61 crystals, our DFT code and VASP agreed within 0.05 eV on a centre and 1 point on a share nine times in ten, but another choice of orbitals often changes a share by 10 to 60% of itself, and typically moves a centre by 0.1 eV, or by 0.3 for an early metal's d and 0.7 for a metal's p."}, "notes": ["Our DFT code projects the states on free atoms' orbitals, made orthogonal by Löwdin's method, and our own script averages over energy, so counts and shares are approximate.", "A shell's centre is the mean energy of the middle 80% of its filled states, over all its element's atoms, and its marks are the means around their 10% and 90% points. Its count includes its share of the bonds, so a formally empty shell has one too.", "What a shell has below the lowest energy that is counted, as in the 2s bands of N, O and F, is left out, so its count can be short.", "Energies are from the valence-band top, and states are counted down to −12 eV, or −17 for Pb 6s and Sb 5s. A shell may have gaps between its marks, so its centre is a mean and needn't be a level. Weight in a distant band can pull a mark far out, and the centre too.", "In reality the 5f states of Cm are much changed by spin–orbit coupling and by correlation, which are left out, so their figures are only a rough guide.", "The shares of the highest filled and the lowest empty state are means over any states that are degenerate with them. Those within 0.3 eV can differ, since a flatter band nearby can outweigh that state.", "The rest of the states lies in shells that aren't named, such as most elements' outer s, or in no orbital, as between the atoms. Most metals' empty p shells aren't projected on, so their neighbours' counts and shares take in part of that weight.", "The d shell of Cm is wide enough to take in part of the neighbours' states, so its weight in the filled states can be too high.", "These states are calculated without spin–orbit coupling, which would split Pb 6p and Sb 5p.", "The remaining notes are on the crystal's structure and ground state.", "Nearly all the compounds of Cm from which the hull is built are copies of like elements' compounds, so a missing competing phase is likelier than usual.", "The gap in r²SCAN is typically 20 to 30% too narrow, by our tests.", "With spin–orbit coupling a gap in r²SCAN is usually too narrow, so it needn't be nearer the real one than the gap without.", "r²SCAN can choose the wrong magnetic order, or give one to a crystal that really has none."], "structure": {"cell": {"a": 10.393, "b": 5.872, "c": 10.356, "beta": 107.94}, "sites": [["Pb", "8f", 0.1333, 0.2157, 0.6242], ["Cm", "4e", 0, 0.2537, 0.25], ["Sb", "4c", 0.25, 0.25, 0], ["O", "8f", 0.0988, 0.1933, 0.0784], ["O", "8f", 0.1543, 0.0478, 0.8448], ["O", "8f", 0.1643, 0.4751, 0.3945]], "relaxed_in": "r²SCAN", "starting_structure": "a guess, made by putting other elements into another crystal's structure, with its cell estimated from like compounds, by learned potentials and a fit to DFT's volumes"}, "values": {"filled_shells": {"Pb 6s": {"electrons_per_atom": 1.8, "centre_eV": -5.89, "lower_mark_eV": -7.7, "upper_mark_eV": -0.8}, "Pb 6p": {"electrons_per_atom": 0.9, "centre_eV": -3.07, "lower_mark_eV": -4.7, "upper_mark_eV": -1.4}, "Cm 6d": {"electrons_per_atom": 1.3, "centre_eV": -3.89, "lower_mark_eV": -7.4, "upper_mark_eV": -1.6}, "Cm 5f": {"electrons_per_atom": 7.1, "centre_eV": -0.87, "lower_mark_eV": -2.3, "upper_mark_eV": -0.2}, "Sb 5s": {"electrons_per_atom": 0.7, "centre_eV": -8.19, "lower_mark_eV": -9.1, "upper_mark_eV": -6.9}, "Sb 5p": {"electrons_per_atom": 1.1, "centre_eV": -4.92, "lower_mark_eV": -5.5, "upper_mark_eV": -3.9}, "O 2p": {"electrons_per_atom": 4.9, "centre_eV": -2.65, "lower_mark_eV": -5.6, "upper_mark_eV": -0.9}}, "shares_within_0.3_eV_of_the_valence_band_top_percent": {"Cm 5f": 56, "O 2p": 38, "Pb 6s": 3, "Pb 6p": 1, "the rest": 2}, "shares_within_0.3_eV_of_the_conduction_band_bottom_percent": {"Pb 6p": 52, "O 2p": 12, "Cm 6d": 9, "Cm 5f": 3, "Sb 5s": 2, "Pb 6s": 2, "the rest": 19}, "shares_of_the_highest_filled_state_percent": {"Cm 5f": 49, "O 2p": 43, "Pb 6s": 4, "Pb 6p": 1, "the rest": 2}, "shares_of_the_lowest_empty_state_percent": {"Pb 6p": 54, "O 2p": 13, "Cm 6d": 9, "Cm 5f": 1, "Sb 5s": 1, "Pb 6s": 1, "the rest": 21}}, "ground_state": {"method": "r²SCAN", "program": "our DFT code", "energy_above_hull_meV_per_atom": 26, "magnetic_order": "antiferromagnetic"}, "run_times": {"this_property": ["Our DFT code, r²SCAN single point with density of states (20 atoms, 75 k-points, 726-point k-mesh for the density of states, spin-polarised): 4.9 min on 16 vCPUs (Intel Xeon)."]}}